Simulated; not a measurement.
{"title": "Electromigration barriers: the Hf interstitial in HfSi", "crystal": {"formula": "HfSi", "structure": "FeB type", "space group": "Pnma (62)", "r²SCAN conventional cell's edges in Å, and its angles": [6.868, 3.771, 5.226, 90.0, 90.0, 90.0]}, "method": "Plane-wave PAW DFT in our DFT code, in a periodic cell of 96 sites, at the perfect crystal's lattice at 0 K, with no spin–orbit coupling or zero-point energy. The learned potential PET-MAD proposed the starting structures, and gives none of the values. Structures and vibrations are r²SCAN's, without spin, with 0.25 eV of Gaussian smearing and k-points about 0.25 Å⁻¹ apart. Energies are single points on an interpolated mesh that is three times as fine, extrapolated from 0.15 eV of smearing to none, each with a search for lower electronic and magnetic states at 0.41 Å⁻¹. PBEsol and RPBE take those structures, scaled to their own volumes of the crystal. The smooth cutoff's middle is 360 eV in r²SCAN and 360 eV in the others. Each energy is corrected to zero pressure, by r²SCAN's stress and bulk modulus. The vibrations of form 2, the saddle of hop 2 and the saddle of hop 4 were run separately, in 23 minutes on an H100, and aren't among its listed runs.", "lab_check": "This method missed its lab check. The main method differed from the measured values of 12 energies of vacancies' formation and migration by 12% on average; 5 elements' activation energies of self-diffusion by 3% on average; 5 elements' diffusion coefficients at high temperatures by a factor of 6.9 on average (all too low); 7 tracers' activation energies in compounds by 27% on average (5 too high); and 4 tracers' diffusion coefficients in compounds by a factor of 110 on average (all too low). Those are in Al, Co, Cu, Mo, MoSi2, Ni2Si, Ni3Al, NiAl, TiAl and W, and we found no firm value for Ru, Rh or Ir. Only the compounds' tracers were outside our limits. Compounds were taken as exactly stoichiometric, though a slight excess of one element can move their energies by more than these misses.", "our_tests": "In r²SCAN, in five or six crystals of high symmetry, cells of over twice the size moved 24 single defects' formation energies by 2% on average (0.13 eV at most), and 10 vacancies' barriers by 2% (0.08 eV). One of those cells' 9 searches for an interstitial missed its lowest form, by 0.2 eV. Denser k-points moved such energies by under 1% on average, and prefactors by up to threefold. A second search, on another potential, repeated 20 of 20 defects' barriers, and VASP's single points differed on 13 by under 1% on average (0.04 eV at most). A search can still miss a lower form or route. ", "about": "As this defect travels it carries 1 Hf atom with it. A migration barrier is the highest saddle of the lowest route found on which the defect advances without end, over the lowest form that has the same atoms, which needn't lie on that route. How much it carries depends on its number too, so the activation energy adds its formation energy, with atoms taken from or given to the bulk. That is an effective energy at 300 °C, with the chemical potentials that the bulk's single defects set at the exact composition. Rates are from classical harmonic transition-state theory, with the forms in equilibrium with each other, and are poor for barriers under about 0.15 eV. All methods use r²SCAN's vibrations of all the free atoms, in which any mode under 1.0 THz counts as that, but for a saddle's unstable one. Diffusion is that of a walk on the listed hops. A hop with no prefactor of its own takes that of r²SCAN's limiting one, and a form with no vibrations of its own takes the entropy of r²SCAN's lowest. The walk's count of parallel paths can be threefold off. The temperatures stand for a working chip, an accelerated test and the hottest step in making its wiring, at zero pressure. The current's force isn't calculated here. Lengths are in Å, volumes in Å³, charges in e and moments in μB. Bader charges are rough, and are left out where the program found their basins unstable. In r²SCAN the Hf interstitial rests at 0 K as Hf on Si's site and Si interstitial, which is 1.40 eV lower, and its barrier counts from there.", "search": {"about": "The potential tried the extra atom's hops, alone and in exchange with a neighbour. The defect could have at most two further misplaced atoms or empty sites, within about 5 Å. It sought no saddle over 7 eV. r²SCAN screened the likely hops by single points, and refined the lowest routes by climbing-image elastic bands.", "on the potential": {"forms": 10, "elastic bands": 732}, "in r²SCAN": {"single points": 19, "relaxations": 11, "elastic bands": 11}}, "effective formation energy of its lowest form, eV": {"r²SCAN": 8.04, "PBEsol": 7.73, "RPBE": 7.37, "spread": "0.67 eV, or 9% of their mean size"}, "binding energy of form 1 against its parts far apart (Hf on Si's site and Si interstitial), in eV, positive if bound": {"r²SCAN": 2.06, "PBEsol": 1.9, "RPBE": 1.94}, "supercell": [[6.8676, 0.0, 10.4524], [6.8676, 0.0, -10.4524], [6.8676, 11.3133, 0.0]], "perfect crystal, in r²SCAN": {"Si": {"mean Bader charge": -1.38, "mean Bader volume": 19.35}, "Hf": {"mean Bader charge": 1.38, "mean Bader volume": 14.5}}, "forms, with energies over each method's lowest": [{"form": 1, "energy, eV": {"r²SCAN": 0.0, "PBEsol": 0.0, "RPBE": 0.0}, "in r²SCAN": {"parts": [{"part": "Hf on Si's site", "neighbours": {"Si": "1 at 2.44, 2 at 2.62, 1 at 3.19", "Hf": "2 at 2.77, 1 at 2.86, 1 at 2.94, 2 at 3.09"}, "Bader charge": 0.67, "Bader volume": 16.0}, {"part": "Si interstitial", "neighbours": {"Hf": "4 at 2.45, 1 at 2.49", "Si": "1 at 2.46, 2 at 2.55"}, "Bader charge": -1.21, "Bader volume": 16.0}], "the parts' distances from each other, from an antisite's lattice site": [2.41], "structure": {"elements, in order": "Si48Hf49", "positions": [[3.1189, 2.8178, 0.7077], [6.6685, 2.9199, 1.8961], [7.2184, 0.9428, -7.1165], [10.5707, 0.9428, -0.711], [10.0469, 2.8473, -4.5263], [6.5584, 2.8561, 7.1349], [7.1739, 0.9428, -1.8857], [10.6011, 0.9428, 4.4941], [10.0025, 2.8323, 0.7365], [13.3992, 2.8701, 1.8964], [7.0764, 0.9427, 3.3975], [3.7238, 0.9427, -0.8218], [10.0045, 2.8149, 5.9596], [6.5977, 2.8293, -3.3454], [7.1182, 0.9428, 8.4838], [10.5856, 4.7281, -0.7143], [10.0158, 6.6294, -4.4925], [13.4419, 6.6013, -3.3355], [7.1666, 4.7209, -1.8931], [10.5977, 4.6889, 4.5039], [10.0112, 6.6209, 0.7209], [13.4274, 6.6044, 1.8614], [7.2212, 4.7805, 3.3192], [3.7222, 4.7092, -0.7366], [10.0158, 6.5695, 5.96], [6.5743, 6.5975, -3.3355], [14.0255, 4.7272, -1.8785], [10.6254, 8.4137, 4.548], [9.9866, 10.3811, 0.7076], [13.5362, 10.2791, 1.8961], [13.9377, 8.4008, -7.1141], [10.6254, 4.7852, -5.9044], [16.8788, 6.578, 0.7209], [6.5599, 6.5945, 1.8614], [13.9377, 4.7981, 3.3383], [17.4532, 8.4708, -0.7143], [16.9145, 10.3514, -4.5262], [13.426, 10.3427, 7.1349], [14.0342, 8.4779, -1.8931], [10.5977, 8.5099, -5.9486], [16.8701, 10.3666, 0.7365], [13.3992, 10.3289, -8.5561], [14.0888, 8.4183, 3.3192], [10.5898, 8.4896, -0.7366], [10.0045, 10.3839, -4.4928], [13.4653, 10.3695, -3.3454], [7.1579, 8.4716, -1.8784], [2.6087, 0.9428, 2.3648], [4.99, 0.9429, 1.6514], [9.0003, 3.1536, -7.1259], [5.7937, 3.0588, 4.6226], [0.9948, 0.9428, 0.5205], [11.4793, 0.9427, -3.2285], [9.0936, 2.843, -1.9463], [12.5047, 2.8423, -0.6609], [8.0939, 0.9427, -4.5578], [11.5068, 0.9428, 1.9636], [9.0885, 2.8146, 3.2822], [5.6861, 2.8184, -5.8866], [8.0669, 0.9428, 0.6839], [4.6734, 0.9428, -3.2982], [9.0759, 2.8261, 8.4972], [5.666, 2.8393, -0.6624], [8.038, 0.9428, 5.8805], [11.5005, 4.7542, -3.2341], [9.0968, 6.6064, -1.9585], [12.5213, 6.6088, -0.6623], [8.0717, 4.7438, -4.5708], [11.4766, 4.7358, 1.9555], [9.1174, 6.5968, 3.2686], [12.5226, 6.598, 4.5874], [8.0939, 4.755, 0.632], [11.5195, 4.6987, 7.1796], [15.9644, 6.5924, -1.9585], [5.6537, 6.59, -0.6623], [8.0816, 4.7264, 5.8839], [11.5215, 8.4767, 1.959], [9.0003, 10.0453, 3.3265], [12.6614, 10.1399, 4.6227], [8.0499, 8.4763, 0.6497], [4.6539, 4.7222, 1.959], [9.1174, 6.602, -7.1839], [12.5226, 6.6008, -5.8651], [14.9174, 4.7226, 0.6497], [11.5006, 8.4446, 7.2183], [15.9612, 10.3559, -1.9462], [19.3723, 10.3566, -0.6609], [14.9392, 8.455, -4.5709], [11.4766, 8.4631, -8.4969], [15.9561, 10.3842, 3.2822], [12.5537, 10.3805, -5.8866], [14.9615, 8.4439, 0.632], [11.5195, 8.5001, -3.2728], [9.0759, 10.3727, -1.9552], [12.5337, 10.3595, -0.6624], [14.9492, 8.4724, 5.8839], [4.0311, 0.9426, 4.3463]]}}}, {"form": 2, "energy, eV": {"r²SCAN": 0.02, "PBEsol": 0.03, "RPBE": 0.04}, "in r²SCAN": {"parts": ["Hf on Si's site", {"part": "Si interstitial", "neighbours": {"Hf": "1 at 2.41, 1 at 2.44, 3 at 2.49", "Si": "1 at 2.43, 2 at 2.47"}}], "the parts' distances from each other, from an antisite's lattice site": [2.52], "its vibrations' entropy over form 1's, with thermal expansion, in k": -1.4, "its share of these defects at 300 °C": 0.14}}, {"form": 3, "energy, eV": {"r²SCAN": 1.4, "PBEsol": 1.34, "RPBE": 1.55}, "in r²SCAN": {"parts": [{"part": "Hf interstitial", "neighbours": {"Hf": "1 at 2.24, 1 at 2.55, 1 at 2.85", "Si": "1 at 2.34, 2 at 2.65, 1 at 2.76, 1 at 2.81"}}], "dumbbell": "Hf and Hf share Hf's site, 2.24 Å apart.", "other atoms far off any site, with that distance": [["Hf", 1.03]]}}, {"form": 4, "energy, eV": {"r²SCAN": 1.66, "PBEsol": 1.55, "RPBE": 1.77}, "in r²SCAN": {"parts": [{"part": "Hf interstitial", "neighbours": {"Hf": "1 at 2.36, 1 at 2.49, 1 at 2.68, 1 at 2.83", "Si": "1 at 2.39, 1 at 2.57, 1 at 2.62, 1 at 2.90"}}], "other atoms far off any site, with that distance": [["Hf", 0.63]]}}], "hops, with energies likewise": [{"hop": 1, "from form": 3, "to form": 4, "moves": ["Hf goes 0.82 Å along about ⟨10-2⟩, from off the sites to Hf's site", "Hf goes 0.77 Å"], "saddle, eV": {"r²SCAN": 1.68, "PBEsol": 1.57, "RPBE": 1.79}}, {"hop": 2, "from form": 4, "to form": 3, "moves": ["Hf goes 1.51 Å", "Hf goes 1.08 Å, from Hf's site to off the sites"], "saddle, eV": {"r²SCAN": 1.73, "PBEsol": 1.59, "RPBE": 1.84}, "r²SCAN Vineyard prefactor from form 1, THz": 9.7, "note": "To within 0.15 Å, its saddle is also that of this hop in another orientation, and they share its rate in the diffusion."}, {"hop": 3, "from form": 3, "to form": 3, "moves": ["Hf goes 1.58 Å", "Hf goes 1.06 Å along about ⟨2-12⟩, from Hf's site to off the sites"], "saddle, eV": {"r²SCAN": 1.76, "PBEsol": 1.63, "RPBE": 1.86}, "r²SCAN Vineyard prefactor from form 1, THz": 7.0}, {"hop": 4, "from form": 3, "to form": 3, "moves": ["Hf goes 1.52 Å along about ⟨010⟩", "Hf goes 1.08 Å along about ⟨010⟩"], "saddle, eV": {"r²SCAN": 1.86, "PBEsol": 1.67, "RPBE": 1.97}, "r²SCAN Vineyard prefactor from form 1, THz": 16.0}, {"hop": 5, "from form": 4, "to form": 3, "moves": ["Hf goes 1.37 Å"], "saddle, eV": {"r²SCAN": 1.84, "PBEsol": 1.75, "RPBE": 1.95}, "r²SCAN Vineyard prefactor from form 1, THz": 8.1}], "directions": {"along a": {"the hops in one period of r²SCAN's route, each in some orientation and sense": [5, 3, 5, 2, 3, 2], "limiting hop": {"r²SCAN": 5, "PBEsol": 5, "RPBE": 5}, "migration barrier, eV": {"r²SCAN": 1.84, "PBEsol": 1.75, "RPBE": 1.95, "spread": "0.20 eV, or 11% of their mean size"}, "form 1 isn't on this route, whose barrier from its own lowest form is, in eV": {"r²SCAN": 0.44, "PBEsol": 0.41, "RPBE": 0.39}, "activation energy, with its formation, eV": {"r²SCAN": 9.88, "PBEsol": 9.48, "RPBE": 9.32, "spread": "0.56 eV, or 6% of their mean size"}, "r²SCAN migration volume": -0.8, "rates": {"r²SCAN unstable mode, i THz": 1.6, "r²SCAN Vineyard prefactor from form 1, in the fixed cell, THz": 8.1, "modes too soft to be harmonic, which count as 1.0 THz, with a slightly unstable one negative": [0.7], "prefactor with thermal expansion, as used, THz": 6.4, "log10 of the passages over one such saddle each way, per second, over the number of defects in the lowest form": {"100 °C": {"r²SCAN": -12.1, "PBEsol": -10.9, "RPBE": -13.5, "spread": 2.6}, "300 °C": {"r²SCAN": -3.4, "PBEsol": -2.6, "RPBE": -4.3, "spread": 1.7}, "400 °C": {"r²SCAN": -1.0, "PBEsol": -0.3, "RPBE": -1.8, "spread": 1.5}}}, "log10 of the defect's own diffusion coefficient at 300 °C, in cm²/s": {"r²SCAN": -18.2, "PBEsol": -17.3, "RPBE": -19.1}, "limiting saddle, in r²SCAN": {"moving atoms": [{"element": "Hf", "off the straight line": 0.31, "neighbours": {"Hf": "1 at 2.29, 1 at 2.53, 1 at 2.84, 1 at 2.85", "Si": "2 at 2.47, 1 at 2.71"}, "Bader charge": 0.41, "Bader volume": 15.5}], "structure": {"elements, in order": "Si48Hf49", "positions": [[3.6593, 0.9289, 4.7462], [2.9643, 2.9832, 0.5473], [6.6495, 2.8544, 1.8641], [7.2044, 0.9682, -7.1325], [10.6014, 0.9429, -0.7041], [9.9576, 2.8659, -4.4037], [6.5408, 2.8257, 7.0612], [7.1524, 0.9389, -1.8698], [10.6235, 0.9466, 4.502], [10.0346, 2.8465, 0.7323], [13.3834, 2.8994, 1.906], [7.2848, 0.9059, 3.3443], [3.6893, 0.9623, -0.6998], [10.0195, 2.8311, 5.9288], [6.5649, 2.8434, -3.3267], [7.1459, 0.9576, 8.5106], [10.5853, 4.7339, -0.7205], [10.0124, 6.6039, -4.4798], [13.4392, 6.5866, -3.3499], [7.1568, 4.7216, -1.8738], [10.5923, 4.7306, 4.5055], [9.9968, 6.6351, 0.7316], [13.3934, 6.6501, 1.8902], [7.155, 4.6926, 3.3464], [3.7236, 4.7529, -0.7664], [9.9937, 6.5993, 5.9558], [6.5644, 6.6214, -3.3169], [14.0203, 4.7206, -1.9068], [10.6024, 8.4836, 4.5096], [9.9811, 10.4195, 0.769], [13.7207, 10.1512, 1.8951], [13.9783, 8.4335, -7.1125], [10.6178, 4.7319, -5.9131], [16.9073, 6.56, 0.7274], [6.5551, 6.5675, 1.8893], [13.8773, 4.8535, 3.3423], [17.486, 8.4724, -0.7248], [16.8418, 10.3292, -4.4359], [13.4301, 10.3721, 7.0847], [14.0515, 8.4583, -1.9034], [10.6301, 8.468, -5.9275], [16.9185, 10.3404, 0.7312], [13.42, 10.3471, -8.5434], [14.0752, 8.4394, 3.4037], [10.5732, 8.4967, -0.7182], [10.0298, 10.3674, -4.4902], [13.4437, 10.3642, -3.3417], [7.1654, 8.4985, -1.8748], [8.8314, 3.1472, -6.9776], [5.6275, 2.7547, 4.4991], [1.0427, 0.9769, 0.5868], [11.4827, 0.9354, -3.2316], [9.0724, 2.8318, -1.9084], [12.516, 2.8535, -0.6723], [8.0489, 0.9499, -4.5222], [11.5213, 0.9476, 1.9642], [9.1327, 2.8437, 3.2627], [5.6578, 2.8429, -5.8762], [8.155, 0.9317, 0.6468], [4.6435, 0.948, -3.2758], [9.0811, 2.8424, 8.4335], [5.6366, 2.851, -0.6649], [8.0934, 0.9349, 5.876], [11.5012, 4.7226, -3.2501], [9.0876, 6.6119, -1.9482], [12.5176, 6.616, -0.6645], [8.0345, 4.7629, -4.5502], [11.459, 4.7633, 1.9553], [9.0837, 6.5981, 3.2743], [12.4963, 6.6518, 4.6153], [8.0898, 4.7394, 0.6554], [11.5048, 4.7244, 7.1725], [15.9671, 6.6004, -1.9694], [5.6729, 6.6008, -0.6511], [8.0681, 4.7031, 5.8685], [11.5228, 8.5089, 1.9581], [9.0057, 10.2291, 3.3528], [12.5398, 10.3875, 4.5283], [8.0589, 8.4879, 0.6687], [4.6079, 4.6551, 1.9647], [9.1069, 6.5898, -7.172], [12.5324, 6.5715, -5.875], [14.8422, 4.8136, 0.6373], [11.5071, 8.4813, 7.1962], [15.9599, 10.362, -1.9226], [19.4069, 10.3745, -0.6574], [14.9233, 8.4654, -4.5811], [11.5012, 8.4475, -8.491], [16.0562, 10.3281, 3.2894], [12.5478, 10.3779, -5.8804], [15.0175, 8.3791, 0.6218], [11.5163, 8.4763, -3.2622], [9.0955, 10.3924, -1.9518], [12.5746, 10.2947, -0.6934], [14.9655, 8.4824, 5.9144], [5.3125, 0.6216, 1.5422], [3.2741, 1.3097, 2.3353]]}}}, "along b": {"the hops in one period of r²SCAN's route, each in some orientation and sense": [3, 3], "limiting hop": {"r²SCAN": 3, "PBEsol": 3, "RPBE": 3}, "migration barrier, eV": {"r²SCAN": 1.76, "PBEsol": 1.63, "RPBE": 1.86, "spread": "0.23 eV, or 13% of their mean size"}, "form 1 isn't on this route, whose barrier from its own lowest form is, in eV": {"r²SCAN": 0.36, "PBEsol": 0.29, "RPBE": 0.3}, "activation energy, with its formation, eV": {"r²SCAN": 9.79, "PBEsol": 9.36, "RPBE": 9.23, "spread": "0.56 eV, or 6% of their mean size"}, "r²SCAN migration volume": -1.4, "rates": {"r²SCAN unstable mode, i THz": 1.4, "r²SCAN Vineyard prefactor from form 1, in the fixed cell, THz": 7.0, "prefactor with thermal expansion, as used, THz": 4.7, "log10 of the passages over one such saddle each way, per second, over the number of defects in the lowest form": {"100 °C": {"r²SCAN": -11.0, "PBEsol": -9.4, "RPBE": -12.4, "spread": 3.0}, "300 °C": {"r²SCAN": -2.8, "PBEsol": -1.7, "RPBE": -3.7, "spread": 2.0}, "400 °C": {"r²SCAN": -0.5, "PBEsol": 0.5, "RPBE": -1.2, "spread": 1.7}}}, "log10 of the defect's own diffusion coefficient at 300 °C, in cm²/s": {"r²SCAN": -17.8, "PBEsol": -16.6, "RPBE": -18.7}, "limiting saddle, in r²SCAN": {"moving atoms": [{"element": "Hf", "off the straight line": 0.37, "neighbours": {"Hf": "1 at 2.28, 1 at 2.58, 1 at 2.71, 1 at 2.77", "Si": "2 at 2.50, 1 at 2.56, 1 at 2.89"}, "Bader charge": 0.32, "Bader volume": 15.0}, {"element": "Hf", "off the straight line": 0.3, "neighbours": {"Hf": "1 at 2.28, 1 at 2.81", "Si": "1 at 2.46, 1 at 2.48, 1 at 2.64"}, "Bader charge": 0.76, "Bader volume": 15.0}], "structure": {"elements, in order": "Si48Hf49", "positions": [[3.6654, 0.9446, 4.6415], [3.1997, 2.7559, 0.7216], [6.6932, 2.8363, 2.0915], [7.1387, 0.9389, -7.0906], [10.6382, 0.948, -0.716], [9.9803, 2.8504, -4.462], [6.5742, 2.8313, 7.135], [7.1527, 0.948, -1.886], [10.6095, 0.9369, 4.5233], [10.0578, 2.8636, 0.7456], [13.4387, 2.8281, 1.889], [7.1851, 0.9203, 3.4334], [3.5478, 0.8369, -0.7471], [10.0275, 2.8423, 5.9648], [6.597, 2.8829, -3.4363], [7.1576, 0.94, 8.5857], [10.6061, 4.7264, -0.7375], [10.0256, 6.6065, -4.5262], [13.4287, 6.6002, -3.3468], [7.3117, 4.8705, -2.0015], [10.5933, 4.7344, 4.4844], [9.9885, 6.5822, 0.7228], [13.4488, 6.6178, 1.8764], [7.172, 4.7251, 3.3754], [3.552, 4.8456, -0.7379], [9.981, 6.6312, 5.9268], [6.5878, 6.658, -3.4008], [14.0244, 4.7306, -1.8836], [10.5776, 8.4924, 4.5034], [9.894, 10.2731, 0.7253], [13.4102, 10.4265, 1.863], [14.0056, 8.4605, -7.1158], [10.6093, 4.7001, -5.9867], [16.8499, 6.6188, 0.7506], [6.5571, 6.5644, 1.8836], [14.0241, 4.7222, 3.3218], [17.4657, 8.4817, -0.725], [16.852, 10.36, -4.4516], [13.4255, 10.3741, 7.1172], [14.0354, 8.4801, -1.8959], [10.6035, 8.4816, -5.9557], [16.9518, 10.3163, 0.7372], [13.4287, 10.3501, -8.5496], [14.0269, 8.503, 3.3296], [10.5374, 8.4361, -0.7081], [10.029, 10.3787, -4.4841], [13.4325, 10.3577, -3.3166], [7.1487, 8.4853, -1.9016], [9.0794, 2.8131, -7.1738], [5.6611, 2.8053, 4.6231], [1.1614, 0.9263, 0.6749], [11.5014, 0.9476, -3.233], [9.091, 2.8425, -1.9367], [12.546, 2.8456, -0.6462], [8.0455, 0.9362, -4.5322], [11.5133, 0.9341, 1.9645], [9.1307, 2.8225, 3.305], [5.6494, 2.8457, -5.9151], [8.3304, 0.8879, 0.7693], [4.6543, 0.9586, -3.2138], [9.08, 2.8488, 8.4926], [5.5582, 3.423, -1.0711], [8.0993, 0.9404, 5.9352], [11.5081, 4.7214, -3.2775], [9.1415, 6.6452, -1.9983], [12.5245, 6.6121, -0.6568], [8.0943, 4.7598, -4.6311], [11.5198, 4.7396, 1.9549], [9.0877, 6.6008, 3.2586], [12.5215, 6.6241, 4.538], [8.0677, 4.7083, 0.6353], [11.4871, 4.8047, 7.1182], [15.9306, 6.6664, -1.9876], [5.6536, 6.6026, -0.6878], [8.0775, 4.7175, 5.8966], [11.4896, 8.4745, 1.9657], [9.0417, 10.3423, 3.3155], [12.5201, 10.3692, 4.5902], [8.0181, 8.4299, 0.6521], [4.651, 4.6653, 1.9116], [9.0905, 6.6001, -7.183], [12.5265, 6.5854, -5.8856], [14.9309, 4.7068, 0.6692], [11.4962, 8.483, 7.1839], [15.9792, 10.3694, -1.9318], [19.4137, 10.3535, -0.6475], [14.9125, 8.4871, -4.5754], [11.5163, 8.4527, -8.4875], [15.9714, 10.3631, 3.2763], [12.5291, 10.36, -5.8675], [14.9432, 8.5081, 0.6618], [11.4981, 8.4796, -3.262], [9.0551, 10.3175, -1.9715], [12.4641, 10.2029, -0.6661], [14.956, 8.5068, 5.8653], [4.3605, 0.7161, 2.2014], [5.7578, 1.5254, 0.1838]]}}}, "along c": {"the hops in one period of r²SCAN's route, each in some orientation and sense": [3, 3], "limiting hop": {"r²SCAN": 3, "PBEsol": 3, "RPBE": 3}, "energies and rates": "the same as along b", "log10 of the defect's own diffusion coefficient at 300 °C, in cm²/s": {"r²SCAN": -17.7, "PBEsol": -16.6, "RPBE": -18.6}}}, "for reference, copper's vacancy, calculated alike": {"migration barrier, eV": {"r²SCAN": 0.81, "PBEsol": 0.82, "RPBE": 0.69}, "activation energy, with its formation, eV": {"r²SCAN": 1.96, "PBEsol": 2.07, "RPBE": 1.68}}, "doubts": ["Some of these results are doubtful; see the notes after them."], "notes_on_the_results": {"doubts": ["The potential's search left paths untried or unsettled that might be lower."]}, "run_times": ["r²SCAN relaxation of the crystal, and its stresses in each functional, in our DFT code (8 atoms): 178 s on 16 vCPUs (Intel Xeon).", "r²SCAN relaxation in our DFT code (96 atoms): 19 s on 16 vCPUs (AMD EPYC).", "r²SCAN single point, with a search for lower electronic states, in our DFT code (96 atoms): 290 s on 16 vCPUs (AMD EPYC).", "PBEsol single point, with a search for lower electronic states, in our DFT code (96 atoms): 175 s on 16 vCPUs (AMD EPYC).", "RPBE single point, with a search for lower electronic states, in our DFT code (96 atoms): 189 s on 16 vCPUs (AMD EPYC).", "r²SCAN vibrations in our DFT code, 5 runs (96 to 97 atoms): 20 to 714 s each on one H200.", "search for forms and paths on a learned potential (97 atoms): 5,321 s on 16 vCPUs (Intel Xeon).", "r²SCAN single points on proposed structures in our DFT code, 4 runs (97 atoms): 8 to 23 s each on one H200.", "r²SCAN relaxation in our DFT code, 11 runs (97 atoms): 9 to 16 s each on one H200.", "r²SCAN climbing-image elastic band in our DFT code, 10 runs (97 atoms): 22 to 47 s each on one H200.", "r²SCAN climbing-image elastic band in our DFT code (97 atoms): 26 s on one H100.", "r²SCAN single point, with a search for lower electronic states, in our DFT code, 9 runs (97 atoms): 18 to 30 s each on one H200.", "PBEsol single point, with a search for lower electronic states, in our DFT code, 9 runs (97 atoms): 14 to 23 s each on one H200.", "RPBE single point, with a search for lower electronic states, in our DFT code, 9 runs (97 atoms): 14 to 22 s each on one H200."]}